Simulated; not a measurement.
{"formula": "Rh6In2C", "space_group": "Fm-3m", "property": "Bader charges", "method": {"name": "r²SCAN, with Bader's analysis of the density", "program": "our DFT code", "known_error": "In our tests on over 100 crystals, our DFT code's and VASP's mean charges of an element differed by 0.01 e in the median, and by about 0.3 e at most, in perchlorates, where our DFT code's match a calculation with all the electrons."}, "notes": ["A Bader charge is not an oxidation state: in a salt it's usually smaller, and in an alloy it also counts how the atoms share the space.", "Our own script averages the atoms' charges, and gives any maximum of the density on a bond between two like atoms of a non-metal or metalloid to those atoms.", "Electrons between the atoms, as in an electride, count as an atom's unless the density has a maximum there."], "structure": {"cell": {"a": 7.987}, "sites": [["Rh", "24e", 0.2543, 0, 0], ["In", "8c", 0.25, 0.25, 0.25], ["C", "4a", 0, 0, 0]], "relaxed_in": "r²SCAN", "starting_structure": "a guess, made by putting other elements into another crystal's structure, and relaxing or resizing it with learned potentials"}, "values": {"mean_charges_e": {"Rh": -0.18, "In": 0.85, "C": -0.62}, "mean_basin_volumes_Å3": {"Rh": 15.4, "In": 14.0, "C": 6.8}}, "ground_state": {"method": "r²SCAN", "program": "our DFT code", "energy_above_hull_meV_per_atom": 0, "magnetic_order": "none"}, "run_times": {"this_property": ["Our DFT code, r²SCAN single point with Bader charges (9 atoms, 9×9×9 k-mesh): 22 s on 4 vCPUs (Intel Xeon)."]}}